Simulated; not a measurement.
{"material": "P6₃/mmc Nb₄AlC₃(0001) on P6₃/mmc WS₂(0001)", "family": "metals on semiconductors and insulators", "design": {"substrate": "WS2", "film": "Nb4AlC3", "fit": 1}, "method": "One abrupt interface between two stoichiometric slabs in vacuum, at 0 K, with the film strained to the substrate. Indices are on the axes of each space group's standard setting. Each crystal was relaxed beforehand in r²SCAN+rVV10 in VASP. The learned potential PET-MAD ranked its faces and endings, and with D3 chose the arrangement, and but for magnetic metals and some other magnets set the film's thinning and inner displacements and each slab's far face, which DFT holds as they are. r²SCAN+rVV10 in our DFT code (PAW, 480 eV, dipole correction) relaxed up to 6 Å on each side of the interface, and the same atoms of each slab alone, for up to three pairs of endings. The values are those of the pair with the highest work of separation less the cost of its two cuts, which is the potential's less what the bare slabs gain in DFT. Band edges are those of the unstrained bulk crystals in HSE06, plus any spin–orbit shift from r²SCAN in VASP, lined up by the atoms' potentials in each slab's middle, and followed to the interface along any field there.", "check_against_measurements": {"summary": "The barriers were compared with published measurements on 249 pairs, whatever face was measured and with a pair's two barriers related by its measured gap, and were 0.45 eV off for electrons and 0.53 for holes (root mean square), with the largest misses on wide gaps. Their differences between two substrates under one metal beat predicting none, though for electrons only narrowly without the gaps of over 5 eV, but those between two metals on one substrate didn't: they were 0.44 eV off against 0.38, though 70% of those measured at 0.2 eV or more had the right sign. The works were compared with those of 62 pairs, mostly from liquid drops on ceramics or glass and then raised by 28% (the median by which the solid metals' calculated surface energies exceed their liquids' measured surface tensions), and were 0.76 J/m² too high on average, most of all on nitrides, SiC and diamond, and their differences were worse than predicting none (1.04 against 0.54 J/m²). The dipole is unchecked. Where two metals' barriers were calculated to differ by 0.65 eV or more, the measured difference was typically a third of that, so a ranking of metals is the calculation's, and may not hold in real contacts. The 25 electron barriers that were calculated at 0.6 eV or less, with 1.5 eV or more for holes, were 0.5 eV too low on average. About a fifth of the library was added after this comparison: most of its magnets, ordered alloys and semimetals, every crystal of over 24 atoms, and those with Pr, Nd or a noble gas. Eleven electron barriers with those metals, seven of them Cr's, were then 0.77 eV off, or 0.43 without Cr on BN, which was 2.2 eV too low. Three more were stopped unfinished.", "properties": {"electron barrier": {"bar": "missed, with an error in a change of substrate of 0.63 eV, against a bar of 0.40 and 1.31 for predicting no change", "least_change_taken_as_resolved": "0.65 eV"}, "hole barrier": {"bar": "missed, with an error in a change of substrate of 0.80 eV, against a bar of 0.40 and 1.71 for predicting no change", "least_change_taken_as_resolved": "0.8 eV"}}, "failed": {"a barrier's change between two metals on one substrate": "an error of 0.44 eV, against a bar of 0.40 and 0.38 for predicting no change", "work of separation": "an error in a change of 1.04 J/m², against a bar of 0.45 and 0.54 for predicting no change"}}, "known_limit": "Against measurements of liquid metals on crystals with a gap, this method's works of separation did worse than predicting no change. They are those of ideal, clean faces, and can be many times the measured ones, above all on diamond, SiC and nitrides.", "warnings": ["Nothing tests how far the two crystals would react in time, or whether this interface could be grown. Other faces, endings or oxygen contents can give very different values."], "caution": "Some of these results are doubtful; see the notes after them.", "substrate": {"formula": "WS2", "space_group": "P6_3/mmc", "lattice_lengths_A": [3.167, 3.167, 12.419], "face": "(0001)", "cells_in_the_ending": 1, "outer_planes_before_relaxing": "S, W at 1.6 Å", "on_the_relaxed_bare_face": "each element's outermost atom lies at a depth of 0.0 Å for S and 1.6 Å for W", "hse06_gap_eV": 1.5, "r2scan_rvv10_gap_without_spin_orbit_coupling_eV": 1.11, "spin_orbit_coupling_included": true, "bare_ionisation_energy_eV": 5.45, "bare_electron_affinity_eV": 3.95}, "film": {"formula": "Nb4AlC3", "space_group": "P6_3/mmc", "lattice_lengths_A": [3.135, 3.135, 24.262], "face": "(0001)", "cells_in_the_ending": 1, "outer_planes_before_relaxing": "Nb, C at 1.2 Å, Nb at 2.5 Å", "on_the_relaxed_bare_face": "each element's outermost atom lies at a depth of 0.0 Å for Nb, 1.1 Å for C and 9.7 Å for Al", "note": "The lattice lengths are the unstrained crystal's, and the bare levels the strained film's.", "bare_work_function_eV": 4.6}, "fit": "1 cell of Nb₄AlC₃(0001) on 1 of WS₂(0001), with [2-1-10] along [11-20], in 8.7 Å² and 20 atoms; the film is strained by +1.0% and +1.0% in the plane and −0.7% along its normal", "values": {"electron_barrier_eV": 0.61, "hole_barrier_eV": 0.89, "work_of_separation_J_per_m2": 2.08, "shortest_distance_across_A": 2.54, "interface_dipole_eV": 0.04}, "standard_errors": {}, "definitions": {"electron_barrier_eV": "The substrate's conduction edge less the Fermi level.", "hole_barrier_eV": "The Fermi level less the substrate's valence edge.", "work_of_separation_J_per_m2": "The energy to part the interface into two relaxed slabs, with the film still strained.", "shortest_distance_across_A": "The shortest distance between an atom of the substrate and one of the film.", "interface_dipole_eV": "How far joining raises the film's levels against the substrate's, from where a common vacuum level puts them."}, "search": ["the learned potential PET-MAD, with D3's dispersion, relaxed 32 placings of 2 pairs of endings, and has a work of separation of 2.44 J/m² for this one", "WS₂ ends, before relaxing and in one cell of its face, in S, W at 1.6 Å", "Nb₄AlC₃ ends, before relaxing and in one cell of its face, in Nb, C at 1.2 Å, Nb at 2.5 Å"], "other_endings": ["in the same DFT with Nb₄AlC₃ ending in Al, Nb at 2.3 Å, which ranks 1.05 J/m² behind: electron barrier 0.57 eV, hole barrier 0.94 eV, dipole −0.27 eV and work of separation 1.08 J/m², with a bare work function of 4.24 eV for Nb₄AlC₃ and Al–S nearest across (its joined cell's furthest atom, of Al, moved 0.13 Å; less sure, for a rearranged bare slab)"], "bonding": "shortest distance across 2.54 Å (Nb–S, the film's atom first); contacts within 1.17 times their covalent radii and 0.7 Å of both atoms' shortest: Nb–S 11.5 per nm² at 2.54 Å", "structure": {"cell_A": [[3.167, 0.0, 0.0], [-1.584, 2.743, 0.0], [0.0, 0.0, 48.0]], "symbols": "S W S S W S S W S S W S Al Nb C Nb C Nb C Nb", "substrate_atoms": 12, "positions_from_the_learned_potential_A": [[1.58, 0.91, 7.06], [-0.0, 1.83, 8.62], [1.58, 0.91, 10.19], [-0.0, 1.83, 13.24], [1.58, 0.91, 14.8], [-0.0, 1.83, 16.36], [1.58, 0.91, 19.45], [-0.0, 1.83, 21.01], [1.58, 0.91, 22.57], [1.54, 2.7, 25.57], [-0.05, 1.79, 27.13], [1.54, 2.7, 28.72], [1.54, 0.87, 40.94], [1.53, 2.71, 38.74], [-0.06, 1.79, 37.58], [1.53, 0.88, 36.29], [1.53, 2.7, 34.97], [-0.05, 1.79, 33.64], [1.53, 0.88, 32.33], [1.53, 2.71, 31.17]], "relaxed_positions_A": [[1.58, 0.91, 7.06], [-0.0, 1.83, 8.62], [1.58, 0.91, 10.19], [0.0, 1.83, 13.24], [1.58, 0.91, 14.8], [0.0, 1.83, 16.36], [1.58, 0.91, 19.45], [0.0, 1.83, 21.01], [1.58, 0.91, 22.57], [1.54, 2.71, 25.6], [-0.04, 1.8, 27.15], [1.54, 2.71, 28.74], [1.55, 0.88, 41.01], [1.54, 2.71, 38.82], [-0.05, 1.79, 37.66], [1.54, 0.88, 36.36], [1.54, 2.71, 35.05], [-0.04, 1.79, 33.71], [1.54, 0.88, 32.41], [1.54, 2.71, 31.28]], "largest_force_eV_per_A": 0.078}, "notes_on_the_results": {"warnings": ["The joined cell has rearranged, moving an atom of S in WS₂ by 1.8 Å, and another search could end elsewhere.", "Alone, the slab of WS₂ has rearranged, moving an atom of W by 1.8 Å, much as in the joined cell. Its bare levels are that slab's, and the work is measured against it."]}, "run_times": ["structure search with the learned potential PET-MAD and D3 (20 atoms): 46 s on 16 vCPUs (AMD EPYC).", "r²SCAN+rVV10 potentials and edges of a bulk crystal in our DFT code (6 atoms): 7 s on 16 vCPUs (AMD EPYC).", "HSE06 band edges of a bulk crystal in our DFT code (6 atoms): 10 s on 16 vCPUs (AMD EPYC).", "r²SCAN+rVV10 relaxation of a slab in our DFT code, 5 runs (8 to 20 atoms): 20 to 110 s each on 16 vCPUs (AMD EPYC, Intel Xeon).", "r²SCAN+rVV10 single point of a slab in our DFT code, 5 runs (8 to 20 atoms): 9 to 76 s each on 16 vCPUs (Intel Xeon)."]}